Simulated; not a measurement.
{"formula": "V5WSi2", "space_group": "P-4m2", "property": "Bader charges", "method": {"name": "r²SCAN, with Bader's analysis of the density", "program": "our DFT code", "known_error": "In our tests on over 100 crystals, our DFT code's and VASP's mean charges of an element differed by 0.01 e in the median, and by about 0.3 e at most, in perchlorates, where our DFT code's match a calculation with all the electrons."}, "notes": ["Sites are numbered by element in the order of the structure's list, and are given only where an element's atoms differ by 0.05 e or more.", "A Bader charge is not an oxidation state: in a salt it's usually smaller, and in an alloy it also counts how the atoms share the space.", "Our own script averages the atoms' charges, and gives any maximum of the density on a bond between two like atoms of a non-metal or metalloid to those atoms.", "Electrons between the atoms, as in an electride, count as an atom's unless the density has a maximum there.", "The values leave out spin–orbit coupling."], "values": {"mean_charges_e": {"V": 0.62, "W": -0.63, "Si": -1.23}, "charges_of_unlike_sites_e": {"V1": 0.73, "V2": 0.59}, "mean_basin_volumes_Å3": {"V": 10.8, "W": 17.7, "Si": 16.6}}, "structure": {"cell": {"a": 4.68, "c": 4.797}, "sites": [["V", "1a", 0, 0, 0], ["V", "4k", 0.2475, 0.5, 0.2528], ["W", "1d", 0, 0, 0.5], ["Si", "2g", 0, 0.5, 0.7572]], "relaxed_in": "r²SCAN", "starting_structure": "a guess, made by putting other elements into another crystal's structure, and relaxing or resizing it with learned potentials"}, "ground_state": {"method": "r²SCAN", "program": "our DFT code", "energy_above_hull_meV_per_atom": 2, "magnetic_order": "none"}, "run_times": {"this_property": ["Our DFT code, r²SCAN single point with Bader charges (8 atoms, 864 k-points): 45 s on 4 vCPUs (AMD EPYC)."]}}